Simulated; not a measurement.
{"material": "Fm-3m LiBr(100) on F-43m CdSe(100)", "family": "junctions of semiconductors and insulators", "design": {"substrate": "CdSe F-43m", "film": "LiBr", "fit": 1}, "method": "One abrupt interface between two stoichiometric slabs in vacuum, at 0 K, with the film strained to the substrate. Indices are on the axes of each space group's standard setting. Each crystal was relaxed beforehand in r²SCAN+rVV10 in VASP. The learned potential PET-MAD ranked its faces and endings, and with D3 chose the arrangement, and but for magnetic metals and some other magnets set the film's thinning and inner displacements and each slab's far face, which DFT holds as they are. r²SCAN+rVV10 in our DFT code (PAW, 480 eV, dipole correction) relaxed up to 6 Å on each side of the interface, and the same atoms of each slab alone, for up to three pairs of endings. The values are those of the pair with the highest work of separation less the cost of its two cuts, which is the potential's less what the bare slabs gain in DFT. Band edges are those of the unstrained bulk crystals in HSE06, plus any spin–orbit shift from r²SCAN in VASP, lined up by the atoms' potentials in each slab's middle, and followed to the interface along any field there.", "check_against_measurements": {"summary": "The valence offsets were compared with published measurements on 103 pairs, whatever face was measured, and the conduction offsets on 40, many of them derived from measured gaps. They were 0.91 and 0.93 eV off (root mean square). Half of the valence offsets were within 0.38 eV, but 19 missed by over 1 eV, and the worst by 3.9 eV. Sorted afterwards, those with a face that is said to be made neutral by a partly filled plane, or with a warning of a field, did no better than predicting no change, and those with a gap of over 6 eV were about 1.2 eV off. The work and the dipole are unchecked. About a fifth of the library was added after this comparison: most of its magnets, ordered alloys and semimetals, every crystal of over 24 atoms, and those with Pr, Nd or a noble gas.", "properties": {"valence offset": {"bar": "missed, with a mean error in a change of 0.92 eV, against a bar of 0.35 and 1.76 for predicting no change", "least_change_taken_as_resolved": "0.95 eV"}, "conduction offset": {"bar": "missed, with a mean error in a change of 0.70 eV, against a bar of 0.35 and 1.42 for predicting no change", "least_change_taken_as_resolved": "0.95 eV"}}}, "known_limit": "Our DFT code often warns that a k-mesh, which is shifted off Γ, lacks the crystal's symmetry. For 107 bulk crystals with that warning, the HSE06 gaps were within 0.1 eV of VASP's. Its effect on the slabs is untested.", "warnings": ["Nothing tests how far the two crystals would react in time, or whether this interface could be grown. Other faces, endings or oxygen contents can give very different values."], "caution": "Some of these results are doubtful; see the notes after them.", "substrate": {"formula": "CdSe", "space_group": "F-43m", "lattice_lengths_A": [6.111, 6.111, 6.111], "face": "(100)", "cells_in_the_ending": 2, "outer_planes_before_relaxing": "Cd, Se₂ at 1.5 Å", "on_the_relaxed_bare_face": "each element's outermost atom lies at a depth of 0.0 Å for Cd and 0.1 Å for Se", "hse06_gap_eV": 1.39, "r2scan_rvv10_gap_without_spin_orbit_coupling_eV": 1.01, "spin_orbit_coupling_included": true, "bare_ionisation_energy_eV": 5.83, "bare_electron_affinity_eV": 4.44}, "film": {"formula": "LiBr", "space_group": "Fm-3m", "lattice_lengths_A": [5.442, 5.442, 5.442], "face": "(100)", "cells_in_the_ending": 1, "outer_planes_before_relaxing": "LiBr, LiBr at 2.7 Å", "on_the_relaxed_bare_face": "each element's outermost atom lies at a depth of 0.0 Å for Br and 0.2 Å for Li", "note": "The lattice lengths are the unstrained crystal's, and the bare levels the strained film's.", "hse06_gap_eV": 6.13, "r2scan_rvv10_gap_without_spin_orbit_coupling_eV": 5.91, "spin_orbit_coupling_included": true, "bare_ionisation_energy_eV": 7.12, "bare_electron_affinity_eV": 0.99}, "fit": "5 cells of LiBr(100) on 4 of CdSe(100), with [031] along [01-1], in 74.7 Å² and 134 atoms; the film is strained by +0.4% and +0.4% in the plane and −0.1% along its normal", "values": {"valence_offset_eV": -1.79, "conduction_offset_eV": 2.95, "work_of_separation_J_per_m2": 0.26, "shortest_distance_across_A": 2.82, "interface_dipole_eV": -0.49, "alignment": "straddling (type I), with the lower conduction edge in CdSe and the higher valence edge in CdSe"}, "standard_errors": {}, "definitions": {"valence_offset_eV": "The film's valence edge less the substrate's.", "conduction_offset_eV": "The film's conduction edge less the substrate's.", "work_of_separation_J_per_m2": "The energy to part the interface into two relaxed slabs, with the film still strained.", "shortest_distance_across_A": "The shortest distance between an atom of the substrate and one of the film.", "interface_dipole_eV": "How far joining raises the film's levels against the substrate's, from where a common vacuum level puts them."}, "search": ["the learned potential PET-MAD, with D3's dispersion, relaxed 32 placings of 2 pairs of endings, and has a work of separation of 0.29 J/m² for this one", "CdSe(100) is made neutral by a partly filled outer plane, and ends, before relaxing and in 2 cells of its face, in Cd, Se₂ at 1.5 Å", "LiBr ends, before relaxing and in one cell of its face, in LiBr, LiBr at 2.7 Å"], "other_endings": ["in the same DFT with CdSe ending in Se, Cd₂ at 1.5 Å, which ranks 0.35 J/m² behind: valence offset −0.61 eV, conduction offset +4.13 eV, dipole −0.58 eV and work of separation 0.20 J/m², with a bare ionisation energy of 7.09 eV for CdSe and Li–Se nearest across (its joined cell's furthest atom, of Cd, moved 1.79 Å; less sure, for a rearranged joined cell)"], "bonding": "shortest distance across 2.82 Å (Li–Se, the film's atom first); contacts within 1.17 times their covalent radii and 0.7 Å of both atoms' shortest: Li–Se 1.3 per nm² at 2.82 Å, Br–Cd 2.7 per nm² at 2.90–2.94 Å", "structure": {"cell_A": [[0.0, 8.642, 0.0], [-8.642, 0.0, 0.0], [0.0, 0.0, 56.0]], "symbols": "Cd Se Se Cd Cd Se Se Cd Cd Se Se Cd Cd Se Se Cd Cd Se Se Cd Cd Se Se Cd Cd Se Se Cd Cd Se Se Cd Cd Se Se Cd Cd Se Se Cd Cd Se Se Cd Cd Se Se Cd Cd Se Se Cd Cd Se Se Cd Cd Se Se Cd Cd Se Se Cd Li Br Li Br Li Br Li Br Li Br Li Br Li Br Li Br Li Br Li Br Li Br Li Br Li Br Li Br Li Br Li Br Li Br Li Br Li Br Li Br Li Br Li Br Li Br Li Br Li Br Li Br Li Br Li Br Li Br Li Br Li Br Li Br Li Br Li Br Li Br", "substrate_atoms": 64, "positions_from_the_learned_potential_A": [[-0.01, 8.64, 7.39], [-6.77, 4.32, 7.51], [-1.88, 4.32, 7.51], [-2.16, 6.48, 9.07], [-2.17, 2.16, 9.07], [-0.0, 2.15, 10.62], [-0.01, 6.5, 10.62], [-4.32, 4.32, 12.13], [-8.64, 4.32, 12.13], [-6.48, 4.32, 13.66], [-2.16, 4.32, 13.66], [-6.48, 2.16, 15.19], [-2.16, 2.16, 15.19], [-0.0, 2.16, 16.72], [0.0, 6.48, 16.72], [-0.0, 0.0, 18.24], [0.0, 4.32, 18.24], [-6.48, 4.32, 19.77], [-2.16, 4.32, 19.77], [-2.16, 6.48, 21.3], [-2.16, 2.16, 21.3], [0.0, 2.16, 22.83], [0.0, 6.48, 22.83], [-0.0, 0.0, 24.35], [0.0, 4.32, 24.35], [-6.49, 4.36, 25.87], [-2.15, 4.34, 25.85], [-6.45, 2.19, 27.41], [-6.51, 6.5, 27.48], [-8.62, 2.01, 28.92], [-0.06, 6.89, 28.98], [-0.22, 4.43, 29.41], [-4.33, 4.31, 7.39], [-2.45, 8.64, 7.51], [-6.21, 8.64, 7.51], [-6.49, 2.16, 9.07], [-6.49, 6.48, 9.07], [-4.33, 6.47, 10.62], [-4.33, 2.17, 10.62], [-8.64, 8.64, 12.13], [-4.32, 8.64, 12.13], [-2.16, 0.0, 13.66], [-6.48, 8.64, 13.66], [-2.16, 6.48, 15.19], [-6.48, 6.48, 15.19], [-4.32, 6.48, 16.72], [-4.32, 2.16, 16.72], [-4.32, 4.32, 18.24], [-4.32, 0.0, 18.24], [-2.16, 0.0, 19.77], [-6.48, 0.0, 19.77], [-6.48, 2.16, 21.3], [-6.48, 6.48, 21.3], [-4.32, 6.48, 22.83], [-4.32, 2.16, 22.83], [-4.32, 4.32, 24.35], [-4.32, 0.0, 24.35], [-2.17, 8.62, 25.85], [-6.47, 0.0, 25.88], [-2.18, 6.47, 27.41], [-2.12, 2.15, 27.36], [-4.33, 6.12, 29.0], [-4.26, 2.37, 28.9], [-4.14, 8.58, 29.4], [-2.36, 2.24, 48.38], [-3.23, 8.29, 48.61], [-3.21, 8.3, 45.9], [-2.36, 2.24, 45.82], [-5.82, 0.51, 43.14], [-3.23, 8.29, 43.14], [-3.23, 8.29, 40.42], [-5.82, 0.51, 40.42], [-5.82, 0.51, 37.71], [-3.23, 8.29, 37.71], [-3.21, 8.24, 35.07], [-5.79, 0.49, 35.06], [-5.9, 0.6, 32.56], [-3.21, 8.36, 32.12], [-7.55, 3.97, 48.38], [-8.41, 1.38, 48.61], [-8.4, 1.38, 45.9], [-7.55, 3.97, 45.82], [-2.37, 2.24, 43.14], [-8.41, 1.38, 43.14], [-8.41, 1.38, 40.42], [-2.37, 2.24, 40.42], [-2.37, 2.24, 37.71], [-8.41, 1.38, 37.71], [-8.43, 1.32, 35.03], [-2.37, 2.24, 35.01], [-2.39, 2.25, 32.43], [-8.39, 1.35, 32.43], [-0.63, 7.43, 48.38], [-1.5, 4.83, 48.61], [-1.49, 4.84, 45.9], [-0.64, 7.42, 45.82], [-4.09, 5.7, 43.14], [-1.5, 4.83, 43.14], [-1.5, 4.83, 40.42], [-4.09, 5.7, 40.42], [-4.09, 5.7, 37.71], [-1.5, 4.83, 37.71], [-1.52, 4.86, 35.1], [-4.05, 5.71, 34.93], [-4.21, 5.63, 31.85], [-1.48, 4.72, 32.03], [-5.82, 0.52, 48.38], [-6.68, 6.56, 48.61], [-6.67, 6.57, 45.9], [-5.82, 0.51, 45.82], [-0.64, 7.43, 43.14], [-6.69, 6.56, 43.14], [-6.69, 6.56, 40.42], [-0.64, 7.43, 40.42], [-0.64, 7.43, 37.71], [-6.69, 6.56, 37.71], [-6.65, 6.56, 34.97], [-0.66, 7.37, 34.92], [-0.46, 7.47, 32.15], [-6.65, 6.55, 32.25], [-4.09, 5.7, 48.38], [-4.96, 3.1, 48.61], [-4.94, 3.11, 45.9], [-4.09, 5.7, 45.82], [-7.55, 3.97, 43.14], [-4.96, 3.11, 43.14], [-4.96, 3.11, 40.42], [-7.55, 3.97, 40.42], [-7.55, 3.97, 37.71], [-4.96, 3.11, 37.71], [-4.93, 3.17, 35.02], [-7.58, 3.98, 35.07], [-7.48, 3.9, 32.6], [-5.01, 3.11, 32.37]], "relaxed_positions_A": [[-0.01, 8.64, 7.39], [-6.77, 4.32, 7.51], [-1.88, 4.32, 7.51], [-2.16, 6.48, 9.07], [-2.17, 2.16, 9.07], [-0.0, 2.15, 10.62], [-0.01, 6.5, 10.62], [-4.32, 4.32, 12.13], [-8.64, 4.32, 12.13], [-6.48, 4.32, 13.66], [-2.16, 4.32, 13.66], [-6.48, 2.16, 15.19], [-2.16, 2.16, 15.19], [0.0, 2.16, 16.72], [0.0, 6.48, 16.72], [0.0, 0.0, 18.24], [0.0, 4.32, 18.24], [-6.48, 4.32, 19.77], [-2.16, 4.32, 19.77], [-2.16, 6.48, 21.3], [-2.16, 2.16, 21.3], [0.0, 2.16, 22.83], [0.0, 6.48, 22.83], [0.0, 0.0, 24.35], [0.0, 4.32, 24.35], [-6.5, 4.38, 25.88], [-2.15, 4.35, 25.86], [-6.47, 2.2, 27.4], [-6.53, 6.51, 27.48], [-8.65, 1.99, 28.91], [-0.07, 6.89, 29.0], [-0.24, 4.42, 29.39], [-4.33, 4.31, 7.39], [-2.45, 8.64, 7.51], [-6.21, 8.64, 7.51], [-6.49, 2.16, 9.07], [-6.49, 6.48, 9.07], [-4.33, 6.47, 10.62], [-4.33, 2.17, 10.62], [-8.64, 8.64, 12.13], [-4.32, 8.64, 12.13], [-2.16, 0.0, 13.66], [-6.48, 8.64, 13.66], [-2.16, 6.48, 15.19], [-6.48, 6.48, 15.19], [-4.32, 6.48, 16.72], [-4.32, 2.16, 16.72], [-4.32, 4.32, 18.24], [-4.32, 0.0, 18.24], [-2.16, 0.0, 19.77], [-6.48, 0.0, 19.77], [-6.48, 2.16, 21.3], [-6.48, 6.48, 21.3], [-4.32, 6.48, 22.83], [-4.32, 2.16, 22.83], [-4.32, 4.32, 24.35], [-4.32, 0.0, 24.35], [-2.18, 8.62, 25.85], [-6.47, 0.0, 25.89], [-2.19, 6.48, 27.41], [-2.14, 2.16, 27.34], [-4.34, 6.12, 28.99], [-4.28, 2.38, 28.91], [-4.14, 8.59, 29.38], [-2.34, 2.22, 48.43], [-3.21, 8.27, 48.67], [-3.19, 8.28, 45.96], [-2.34, 2.22, 45.88], [-5.8, 0.49, 43.2], [-3.21, 8.27, 43.2], [-3.21, 8.27, 40.48], [-5.8, 0.49, 40.48], [-5.8, 0.49, 37.76], [-3.21, 8.27, 37.76], [-3.18, 8.22, 35.08], [-5.77, 0.48, 35.1], [-5.89, 0.56, 32.59], [-3.18, 8.34, 32.1], [-7.52, 3.95, 48.43], [-8.39, 1.36, 48.67], [-8.38, 1.36, 45.96], [-7.53, 3.95, 45.88], [-2.34, 2.22, 43.2], [-8.39, 1.36, 43.2], [-8.39, 1.36, 40.48], [-2.34, 2.22, 40.48], [-2.34, 2.22, 37.76], [-8.39, 1.36, 37.76], [-8.43, 1.29, 35.05], [-2.35, 2.23, 35.04], [-2.36, 2.23, 32.45], [-8.37, 1.34, 32.44], [-0.61, 7.41, 48.43], [-1.48, 4.81, 48.67], [-1.46, 4.82, 45.96], [-0.61, 7.4, 45.88], [-4.07, 5.68, 43.2], [-1.48, 4.82, 43.2], [-1.48, 4.82, 40.48], [-4.07, 5.68, 40.48], [-4.07, 5.68, 37.76], [-1.48, 4.82, 37.76], [-1.52, 4.86, 35.09], [-4.05, 5.7, 35.01], [-4.21, 5.6, 31.76], [-1.46, 4.72, 32.04], [-5.8, 0.5, 48.43], [-6.66, 6.54, 48.67], [-6.65, 6.55, 45.96], [-5.8, 0.49, 45.88], [-0.61, 7.41, 43.2], [-6.66, 6.54, 43.2], [-6.66, 6.54, 40.48], [-0.61, 7.41, 40.48], [-0.61, 7.41, 37.76], [-6.66, 6.54, 37.76], [-6.65, 6.54, 34.98], [-0.64, 7.37, 34.98], [-0.45, 7.44, 31.94], [-6.64, 6.54, 32.27], [-4.07, 5.68, 48.43], [-4.93, 3.08, 48.67], [-4.92, 3.09, 45.96], [-4.07, 5.68, 45.88], [-7.53, 3.95, 43.2], [-4.94, 3.09, 43.2], [-4.94, 3.09, 40.48], [-7.53, 3.95, 40.48], [-7.53, 3.95, 37.76], [-4.94, 3.09, 37.76], [-4.92, 3.16, 35.04], [-7.57, 3.97, 35.1], [-7.46, 3.86, 32.61], [-4.98, 3.09, 32.4]], "largest_force_eV_per_A": 0.046}, "notes_on_the_results": {"warnings": ["CdSe's bare levels, and so the dipole, are those of its partly filled plane, and may be far from a real surface's. So may the line-up, where the crystals hardly bond.", "Alone, the slab of CdSe has rearranged, moving an atom of Cd by 1.3 Å, much as in the joined cell. Its bare levels are that slab's, and the work is measured against it."]}, "run_times": ["structure search with the learned potential PET-MAD and D3 (134 atoms): 213 s on 16 vCPUs (AMD EPYC).", "r²SCAN+rVV10 potentials and edges of a bulk crystal in our DFT code, 2 runs (2 atoms): 5 to 6 s each on 16 vCPUs (AMD EPYC, Intel Xeon).", "HSE06 band edges of a bulk crystal in our DFT code, 2 runs (2 atoms): 5 to 11 s each on 16 vCPUs (AMD EPYC, Intel Xeon).", "r²SCAN+rVV10 relaxation of a slab in our DFT code, 5 runs (64 to 134 atoms): 33 to 230 s each on 16 vCPUs (AMD EPYC, Intel Xeon).", "r²SCAN+rVV10 single point of a slab in our DFT code, 5 runs (64 to 134 atoms): 34 to 304 s each on 16 vCPUs (AMD EPYC)."]}